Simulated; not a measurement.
{"series": "A film of polar (Pca2₁) Hf₀.₅Zr₀.₅O₂ (001), 8 cation planes thick, at the polar bulk's lattice, between Ru(0001) electrodes, polarised upwards, with one O moved from the film's outermost layer into the electrode", "what_changes": "the defect's depth, from the bottom", "about": "These values are gathered from the members' own records, and the series may have further members that aren't given here. A pair of members is compared in the methods that have both. The methods disagree on it if two put it in opposite orders, each by more than any stated margin, and it's otherwise too close to tell if one is within that margin. Signs are counted likewise. A percentage is null where the mean size is within the margin. Agreement between methods doesn't show that they're right.", "quantities": [{"quantity": "the energy to make the defect, in eV", "methods_and_checks": ["Each is a shorted, periodic stack at 0 K, relaxed in r²SCAN+rVV10 in VASP from one domain, with interfaces that the learned potential PET-MAD proposed. The other methods are single points on that structure. The electrodes are strained onto the film, by amounts and in cells that can differ between members. An alloy is one ordered arrangement. A stack with an electrode of pure Fe, Co or Ni has collinear spin, and any other has no spin, even if it's magnetic. A defect can trade electrons with the electrodes, and a charged one is then a sheet of charge, which can cost more than a dilute one would. Against measurements of which electrode takes more oxygen from Hf₀.₅Zr₀.₅O₂, three of four pairs are in the right order, which just misses our mark. TiN rightly comes before RuO₂, Mo and Pt, but W wrongly comes after Pt, by 0.3 eV (9%). Faces of nearly the same energy can have very different barriers, and the search can miss a lower one. Between HfO₂, Hf₀.₅Zr₀.₅O₂ and ZrO₂ on one electrode, beyond the usual shift between those films, 30% of the barriers differed by over 0.25 eV (14% of their mean), and the worst by 2.5 eV, which can reverse the change on switching. So such a difference may come from the face that was found, and not from the film or electrode."], "members": [{"member": "at the bottom face", "note": "There is one in 79 Å², and the emptied site is -1.3 Å above the bottom cation plane and the atom is -3.5 Å above the bottom cation plane. It has doubts on a distorted electrode.", "r²SCAN+rVV10": 3.85, "PBEsol": 3.85, "LDA": 3.77, "RPBE": 3.98}, {"member": "at the top face", "note": "There is one in 79 Å², and the emptied site is 17.9 Å above the bottom cation plane and the atom is 21.2 Å above the bottom cation plane. It has doubts on a distorted electrode.", "r²SCAN+rVV10": 3.67, "PBEsol": 3.38, "LDA": 3.27, "RPBE": 3.64}], "agreement": {"margin": 0.05, "all methods": {"on_each_member's_sign": {"agree": 2, "disagree": 0}, "on_each_pair's_order": {"agree": 1, "disagree": 0}}, "PBEsol against r²SCAN+rVV10": {"on_each_member's_sign": {"agree": 2, "disagree": 0}, "on_each_pair's_order": {"agree": 1, "disagree": 0}, "mean_difference": -0.145, "mean_absolute_difference_as_percent_of_the_mean_size": 3.9, "mean_absolute_difference_in_changes_between_members_as_percent_of_their_mean_size": 161.1}, "LDA against r²SCAN+rVV10": {"on_each_member's_sign": {"agree": 2, "disagree": 0}, "on_each_pair's_order": {"agree": 1, "disagree": 0}, "mean_difference": -0.24, "mean_absolute_difference_as_percent_of_the_mean_size": 6.4, "mean_absolute_difference_in_changes_between_members_as_percent_of_their_mean_size": 177.8}, "RPBE against r²SCAN+rVV10": {"on_each_member's_sign": {"agree": 2, "disagree": 0}, "on_each_pair's_order": {"agree": 1, "disagree": 0}, "mean_difference": 0.05, "mean_absolute_difference_as_percent_of_the_mean_size": 2.1, "mean_absolute_difference_in_changes_between_members_as_percent_of_their_mean_size": 88.9}}}]}